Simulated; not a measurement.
{"formula": "SrTcH9", "space_group": "P6_3/mmc", "property": "orbital make-up of the electronic states", "method": {"name": "r²SCAN, with Löwdin's projections of the states", "program": "our DFT code", "known_error": "In our tests on 61 crystals, our DFT code and VASP agreed within 0.05 eV on a centre and 1 point on a share nine times in ten, but another choice of orbitals often changes a share by 10 to 60% of itself, and typically moves a centre by 0.1 eV, or by 0.3 for an early metal's d and 0.7 for a metal's p."}, "notes": ["Our DFT code projects the states on free atoms' orbitals, made orthogonal by Löwdin's method, and our own script averages over energy, so counts and shares are approximate.", "A shell's centre is the mean energy of the middle 80% of its filled states, over all its element's atoms, and its marks are the means around their 10% and 90% points. Its count includes its share of the bonds, so a formally empty shell has one too.", "Energies are from the valence-band top, and states are counted down to −12 eV. A shell may have gaps between its marks, so its centre is a mean and needn't be a level. Weight in a distant band can pull a mark far out, and the centre too.", "The shares of the highest filled and the lowest empty state are means over any states that are degenerate with them. Those within 0.3 eV can differ, since a flatter band nearby can outweigh that state.", "The rest of the states lies in shells that aren't named, such as most elements' outer s, or in no orbital, as between the atoms. Most metals' empty p shells aren't projected on, so their neighbours' counts and shares take in part of that weight.", "The empty d shell of Sr is projected on for the shares, and not for the counts.", "The d shell of Sr is wide enough to take in part of the neighbours' states, so its weight in the filled states can be too high.", "The remaining notes are on the crystal's structure and ground state.", "The gap in r²SCAN is typically 20 to 30% too narrow, by our tests."], "structure": {"cell": {"a": 5.008, "c": 9.181}, "sites": [["Sr", "2a", 0, 0, 0], ["Tc", "2c", "1/3", "2/3", 0.25], ["H", "6h", 0.1447, 0.2894, 0.25], ["H", "12k", 0.4711, 0.9422, 0.1213]], "relaxed_in": "r²SCAN", "starting_structure": "a guess, made by putting other elements into another crystal's structure, and relaxing or resizing it with learned potentials"}, "values": {"filled_shells": {"Tc 4d": {"electrons_per_atom": 6.2, "centre_eV": -2.15, "lower_mark_eV": -3.0, "upper_mark_eV": -0.9}, "H 1s": {"electrons_per_atom": 1.2, "centre_eV": -2.19, "lower_mark_eV": -4.8, "upper_mark_eV": -0.7}}, "shares_within_0.3_eV_of_the_valence_band_top_percent": {"H 1s": 83, "Tc 4d": 10, "Sr 4d": 3, "the rest": 3}, "shares_within_0.3_eV_of_the_conduction_band_bottom_percent": {"Tc 4d": 47, "Sr 4d": 34, "H 1s": 17, "the rest": 2}, "shares_of_the_highest_filled_state_percent": {"H 1s": 90, "Tc 4d": 6, "the rest": 4}, "shares_of_the_lowest_empty_state_percent": {"Tc 4d": 51, "Sr 4d": 33, "H 1s": 15, "the rest": 2}}, "ground_state": {"method": "r²SCAN", "program": "our DFT code", "energy_above_hull_meV_per_atom": 0, "magnetic_order": "none"}, "run_times": {"this_property": ["Our DFT code, r²SCAN single point with density of states, 2 runs (22 atoms, 108 k-points, 1,014-point k-mesh for the density of states): 5 s each on 16 vCPUs (AMD EPYC).", "Of these, the runs added for the analysis of the shells (methods run: r²SCAN) used 80 vCPU-seconds.", "Of these, the runs added for the analysis of the band edges (methods run: r²SCAN) used 80 vCPU-seconds.", "A calculation may also rest on runs that weren't added for it."]}}